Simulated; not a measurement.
{"series": "On oxides, a metal atom takes 2 Cl and then 1 N₂H₄", "what_changes": "the surface", "about": "These values are gathered from the members' own records, and the series may have further members that aren't given here. A pair of members is compared in the methods that have both. The methods disagree on it if two put it in opposite orders, each by more than any stated margin, and it's otherwise too close to tell if one is within that margin. Signs are counted likewise. A percentage is null where the mean size is within the margin. Agreement between methods doesn't show that they're right.", "quantities": [{"quantity": "the energy to take up the last ligand, in eV", "methods_and_checks": ["A model of a step in thermal atomic layer etching. Materials and reagents are varied systematically, so this pair needn't be a known or workable etch. Each value is the energy of its equation's right side less the left, so a large positive one is a very unfavourable step. What isn't in square brackets is a gas. Each gas is the one written molecule, though some would condense or form dimers, as those of Al and Ga do strongly. Plane-wave PAW DFT, with no zero-point terms. Learned potentials proposed the structures, r²SCAN+rVV10 converged them, and any other method is a single point on those. RPBE has no dispersion term, so can put a state that dispersion binds, as it does a large adsorbed molecule, far too high. This sort of step hasn't been checked against measurements on surfaces. With two or more ligands on the atom, one search alone can miss a far lower form. "], "members": [{"member": "bare MgO(100)", "note": "[Mg with 2 Cl, 2 H] + N₂H₄ → [Mg with 2 Cl and 1 N₂H₄, 2 H]. With 2 Cl and 1 N₂H₄, the Mg atom has moved 2.4 Å from its site, and is already partly removed. By a learned potential, the surface with 2 Cl and 1 N₂H₄ on its Mg atom and 2 H on its O atoms is metastable by about 0.7 eV.", "r²SCAN+rVV10": -1.16, "HSE06-D3(BJ)": -1.02, "rev-vdW-DF2": -1.03, "RPBE": -0.42, "ωB97M-V": -1.14}, {"member": "bare wurtzite ZnO(10-10)", "note": "[Zn with 2 Cl, 2 H] + N₂H₄ → [Zn with 2 Cl and 1 N₂H₄, 2 H]. With 2 Cl, a ligand is mainly bonded to a neighbouring Zn atom. With 2 Cl and 1 N₂H₄, 1 of the surface's own O has changed site. That state's energy includes this, on which the methods can differ much. With 2 Cl and 1 N₂H₄, a ligand is mainly bonded to a neighbouring Zn atom. By a learned potential, the surface with 2 Cl and 1 N₂H₄ on its Zn atom and 2 H on its O atoms is metastable by about 0.6 eV.", "r²SCAN+rVV10": -1.84, "HSE06-D3(BJ)": -1.78, "rev-vdW-DF2": -1.7, "RPBE": -0.9, "ωB97M-V": -1.75}], "agreement": {"margin": 0.03, "all methods but RPBE": {"on_each_member's_sign": {"agree": 2, "disagree": 0}, "on_each_pair's_order": {"agree": 1, "disagree": 0}}, "all methods": {"on_each_member's_sign": {"agree": 2, "disagree": 0}, "on_each_pair's_order": {"agree": 1, "disagree": 0}}, "HSE06-D3(BJ) against r²SCAN+rVV10": {"on_each_member's_sign": {"agree": 2, "disagree": 0}, "on_each_pair's_order": {"agree": 1, "disagree": 0}, "mean_difference": 0.1, "mean_absolute_difference_as_percent_of_the_mean_size": 6.7, "mean_absolute_difference_in_changes_between_members_as_percent_of_their_mean_size": 11.8}, "rev-vdW-DF2 against r²SCAN+rVV10": {"on_each_member's_sign": {"agree": 2, "disagree": 0}, "on_each_pair's_order": {"agree": 1, "disagree": 0}, "mean_difference": 0.135, "mean_absolute_difference_as_percent_of_the_mean_size": 9.0, "mean_absolute_difference_in_changes_between_members_as_percent_of_their_mean_size": 1.5}, "ωB97M-V against r²SCAN+rVV10": {"on_each_member's_sign": {"agree": 2, "disagree": 0}, "on_each_pair's_order": {"agree": 1, "disagree": 0}, "mean_difference": 0.055, "mean_absolute_difference_as_percent_of_the_mean_size": 3.7, "mean_absolute_difference_in_changes_between_members_as_percent_of_their_mean_size": 10.3}, "RPBE against r²SCAN+rVV10": {"on_each_member's_sign": {"agree": 2, "disagree": 0}, "on_each_pair's_order": {"agree": 1, "disagree": 0}, "mean_difference": 0.84, "mean_absolute_difference_as_percent_of_the_mean_size": 56.0, "mean_absolute_difference_in_changes_between_members_as_percent_of_their_mean_size": 29.4}}}, {"quantity": "the energy for the atom to leave with its ligands, in eV", "methods_and_checks": ["A model of a step in thermal atomic layer etching. Materials and reagents are varied systematically, so this pair needn't be a known or workable etch. Each value is the energy of its equation's right side less the left, so a large positive one is a very unfavourable step. What isn't in square brackets is a gas. Each gas is the one written molecule, though some would condense or form dimers, as those of Al and Ga do strongly. Plane-wave PAW DFT, with no zero-point terms. Learned potentials proposed the structures, r²SCAN+rVV10 converged them, and any other method is a single point on those. RPBE has no dispersion term, so can put a state that dispersion binds, as it does a large adsorbed molecule, far too high. This sort of step hasn't been checked against measurements on surfaces. With two or more ligands on the atom, one search alone can miss a far lower form. "], "members": [{"member": "bare MgO(100)", "note": "[Mg with 2 Cl and 1 N₂H₄, 2 H] → [vacancy, 2 H] + MgCl₂(N₂H₄). With 2 Cl and 1 N₂H₄, the Mg atom has moved 2.4 Å from its site, and is already partly removed. By a learned potential, the surface with 2 Cl and 1 N₂H₄ on its Mg atom and 2 H on its O atoms is metastable by about 0.7 eV.", "r²SCAN+rVV10": 3.2, "HSE06-D3(BJ)": 3.5, "rev-vdW-DF2": 2.78, "RPBE": 1.51, "ωB97M-V": 3.14}, {"member": "bare wurtzite ZnO(10-10)", "note": "[Zn with 2 Cl and 1 N₂H₄, 2 H] → [vacancy, 2 H] + ZnCl₂(N₂H₄). With 2 Cl and 1 N₂H₄, 1 of the surface's own O has changed site. That state's energy includes this, on which the methods can differ much. With 2 Cl and 1 N₂H₄, a ligand is mainly bonded to a neighbouring Zn atom. By a learned potential, the surface with 2 Cl and 1 N₂H₄ on its Zn atom and 2 H on its O atoms is metastable by about 0.6 eV.", "r²SCAN+rVV10": 3.87, "HSE06-D3(BJ)": 3.86, "rev-vdW-DF2": 3.32, "RPBE": 1.69, "ωB97M-V": 3.82}], "agreement": {"margin": 0.03, "all methods but RPBE": {"on_each_member's_sign": {"agree": 2, "disagree": 0}, "on_each_pair's_order": {"agree": 1, "disagree": 0}}, "all methods": {"on_each_member's_sign": {"agree": 2, "disagree": 0}, "on_each_pair's_order": {"agree": 1, "disagree": 0}}, "HSE06-D3(BJ) against r²SCAN+rVV10": {"on_each_member's_sign": {"agree": 2, "disagree": 0}, "on_each_pair's_order": {"agree": 1, "disagree": 0}, "mean_difference": 0.145, "mean_absolute_difference_as_percent_of_the_mean_size": 4.4, "mean_absolute_difference_in_changes_between_members_as_percent_of_their_mean_size": 46.3}, "rev-vdW-DF2 against r²SCAN+rVV10": {"on_each_member's_sign": {"agree": 2, "disagree": 0}, "on_each_pair's_order": {"agree": 1, "disagree": 0}, "mean_difference": -0.485, "mean_absolute_difference_as_percent_of_the_mean_size": 13.7, "mean_absolute_difference_in_changes_between_members_as_percent_of_their_mean_size": 19.4}, "ωB97M-V against r²SCAN+rVV10": {"on_each_member's_sign": {"agree": 2, "disagree": 0}, "on_each_pair's_order": {"agree": 1, "disagree": 0}, "mean_difference": -0.055, "mean_absolute_difference_as_percent_of_the_mean_size": 1.6, "mean_absolute_difference_in_changes_between_members_as_percent_of_their_mean_size": 1.5}, "RPBE against r²SCAN+rVV10": {"on_each_member's_sign": {"agree": 2, "disagree": 0}, "on_each_pair's_order": {"agree": 1, "disagree": 0}, "mean_difference": -1.94, "mean_absolute_difference_as_percent_of_the_mean_size": 54.7, "mean_absolute_difference_in_changes_between_members_as_percent_of_their_mean_size": 73.1}}}, {"quantity": "the energy of the whole removal from this site, in eV", "methods_and_checks": ["A model of a step in thermal atomic layer etching. Materials and reagents are varied systematically, so this pair needn't be a known or workable etch. Each value is the energy of its equation's right side less the left, so a large positive one is a very unfavourable step. What isn't in square brackets is a gas. Each gas is the one written molecule, though some would condense or form dimers, as those of Al and Ga do strongly. Plane-wave PAW DFT, with no zero-point terms. Learned potentials proposed the structures, r²SCAN+rVV10 converged them, and any other method is a single point on those. RPBE has no dispersion term, so can put a state that dispersion binds, as it does a large adsorbed molecule, far too high. This sort of step hasn't been checked against measurements on surfaces. With two or more ligands on the atom, one search alone can miss a far lower form. "], "members": [{"member": "bare MgO(100)", "note": "[surface] + 2 HCl + N₂H₄ → [vacancy, 2 H] + MgCl₂(N₂H₄).", "r²SCAN+rVV10": -0.34, "HSE06-D3(BJ)": -0.08, "rev-vdW-DF2": -0.23, "RPBE": -0.26, "ωB97M-V": -0.26}, {"member": "bare wurtzite ZnO(10-10)", "note": "[surface] + 2 HCl + N₂H₄ → [vacancy, 2 H] + ZnCl₂(N₂H₄).", "r²SCAN+rVV10": -2.2, "HSE06-D3(BJ)": -2.19, "rev-vdW-DF2": -2.15, "RPBE": -2.27, "ωB97M-V": -2.24}], "agreement": {"margin": 0.03, "all methods but RPBE": {"on_each_member's_sign": {"agree": 2, "disagree": 0}, "on_each_pair's_order": {"agree": 1, "disagree": 0}}, "all methods": {"on_each_member's_sign": {"agree": 2, "disagree": 0}, "on_each_pair's_order": {"agree": 1, "disagree": 0}}, "HSE06-D3(BJ) against r²SCAN+rVV10": {"on_each_member's_sign": {"agree": 2, "disagree": 0}, "on_each_pair's_order": {"agree": 1, "disagree": 0}, "mean_difference": 0.135, "mean_absolute_difference_as_percent_of_the_mean_size": 10.6, "mean_absolute_difference_in_changes_between_members_as_percent_of_their_mean_size": 13.4}, "rev-vdW-DF2 against r²SCAN+rVV10": {"on_each_member's_sign": {"agree": 2, "disagree": 0}, "on_each_pair's_order": {"agree": 1, "disagree": 0}, "mean_difference": 0.08, "mean_absolute_difference_as_percent_of_the_mean_size": 6.3, "mean_absolute_difference_in_changes_between_members_as_percent_of_their_mean_size": 3.2}, "ωB97M-V against r²SCAN+rVV10": {"on_each_member's_sign": {"agree": 2, "disagree": 0}, "on_each_pair's_order": {"agree": 1, "disagree": 0}, "mean_difference": 0.02, "mean_absolute_difference_as_percent_of_the_mean_size": 4.7, "mean_absolute_difference_in_changes_between_members_as_percent_of_their_mean_size": 6.5}, "RPBE against r²SCAN+rVV10": {"on_each_member's_sign": {"agree": 2, "disagree": 0}, "on_each_pair's_order": {"agree": 1, "disagree": 0}, "mean_difference": 0.005, "mean_absolute_difference_as_percent_of_the_mean_size": 5.9, "mean_absolute_difference_in_changes_between_members_as_percent_of_their_mean_size": 8.1}}}, {"quantity": "the energy of the whole removal from the bulk crystal, in eV", "methods_and_checks": ["A model of a step in thermal atomic layer etching. Materials and reagents are varied systematically, so this pair needn't be a known or workable etch. Each value is the energy of its equation's right side less the left, so a large positive one is a very unfavourable step. What isn't in square brackets is a gas. Each gas is the one written molecule, though some would condense or form dimers, as those of Al and Ga do strongly. Plane-wave PAW DFT, with no zero-point terms. Learned potentials proposed the structures, r²SCAN+rVV10 converged them, and any other method is a single point on those. RPBE has no dispersion term, so can put a state that dispersion binds, as it does a large adsorbed molecule, far too high. This sort of step hasn't been checked against measurements on surfaces. With two or more ligands on the atom, one search alone can miss a far lower form. "], "members": [{"member": "bare MgO(100)", "note": "[Mg's share of the crystal] + 2 HCl + N₂H₄ → MgCl₂(N₂H₄) + H₂O. It doesn't depend on the face.", "r²SCAN+rVV10": 0.11, "HSE06-D3(BJ)": 0.29, "rev-vdW-DF2": 0.03, "RPBE": -0.48, "ωB97M-V": 0.13}, {"member": "bare wurtzite ZnO(10-10)", "note": "[Zn's share of the crystal] + 2 HCl + N₂H₄ → ZnCl₂(N₂H₄) + H₂O. It doesn't depend on the face.", "r²SCAN+rVV10": -0.96, "HSE06-D3(BJ)": -1.03, "rev-vdW-DF2": -1.05, "RPBE": -1.51, "ωB97M-V": -0.98}], "agreement": {"margin": 0.03, "all methods but RPBE": {"on_each_member's_sign": {"agree": 1, "disagree": 0, "too_close_to_tell": 1}, "on_each_pair's_order": {"agree": 1, "disagree": 0}}, "all methods": {"on_each_member's_sign": {"agree": 1, "disagree": 1}, "on_each_pair's_order": {"agree": 1, "disagree": 0}}, "HSE06-D3(BJ) against r²SCAN+rVV10": {"on_each_member's_sign": {"agree": 2, "disagree": 0}, "on_each_pair's_order": {"agree": 1, "disagree": 0}, "mean_difference": 0.055, "mean_absolute_difference_as_percent_of_the_mean_size": 23.4, "mean_absolute_difference_in_changes_between_members_as_percent_of_their_mean_size": 23.4}, "rev-vdW-DF2 against r²SCAN+rVV10": {"on_each_member's_sign": {"agree": 1, "disagree": 0, "too_close_to_tell": 1}, "on_each_pair's_order": {"agree": 1, "disagree": 0}, "mean_difference": -0.085, "mean_absolute_difference_as_percent_of_the_mean_size": 15.9, "mean_absolute_difference_in_changes_between_members_as_percent_of_their_mean_size": 0.9}, "ωB97M-V against r²SCAN+rVV10": {"on_each_member's_sign": {"agree": 2, "disagree": 0}, "on_each_pair's_order": {"agree": 1, "disagree": 0}, "mean_difference": 0.0, "mean_absolute_difference_as_percent_of_the_mean_size": 3.7, "mean_absolute_difference_in_changes_between_members_as_percent_of_their_mean_size": 3.7}, "RPBE against r²SCAN+rVV10": {"on_each_member's_sign": {"agree": 1, "disagree": 1}, "on_each_pair's_order": {"agree": 1, "disagree": 0}, "mean_difference": -0.57, "mean_absolute_difference_as_percent_of_the_mean_size": 106.5, "mean_absolute_difference_in_changes_between_members_as_percent_of_their_mean_size": 3.7}}}]}